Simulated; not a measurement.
{"formula": "OsOCl3", "space_group": "P4_2/mnm", "property": "altermagnetism and spin splitting", "method": {"name": "r²SCAN+rVV10", "program": "dft", "known_error": "Its classing of a given order agreed with a second analysis for all 137 antiferromagnets in our tests, so it is as sure as the calculated order and structure."}, "notes": ["The values leave out spin–orbit coupling.", "The remaining notes are on the crystal's structure and ground state.", "Without a U, the gap in r²SCAN+rVV10 of a compound with moments on an open d shell can be several times too narrow.", "The magnetic orders were compared without spin–orbit coupling, which is strong on Os, and can change which is lowest.", "r²SCAN+rVV10 can choose the wrong magnetic order, or give one to a crystal that really has none."], "caution": "The crystal's structure or ground state is in some doubt; see the notes after the results.", "structure": {"cell": {"a": 10.562, "c": 3.703}, "sites": [["Os", "4f", 0.1225, 0.1225, 0], ["O", "4g", 0.3812, 0.6188, 0], ["Cl", "4g", 0.1084, 0.8916, 0], ["Cl", "8i", 0.1099, 0.3355, 0]], "relaxed_in": "r²SCAN+rVV10", "starting_structure": "a guess, made by putting other elements into another crystal's structure, and relaxing or resizing it with learned potentials"}, "values": {"is_altermagnet": false, "largest_spin_moment_within_a_sphere_μB": 0.82, "best_other_order_less_best_altermagnet_meV_per_magnetic_atom": -49}, "ground_state": {"method": "r²SCAN+rVV10", "program": "dft", "energy_above_hull_meV_per_atom": 0, "magnetic_order": "antiferromagnetic"}, "notes_on_the_results": {"notes": ["In the calculated order, spins are parallel out to 3.66 Å, and opposed in all of the Os–Os pairs at 3.70 Å and in all at 5.21 Å. The real crystal's pattern can be another.", "It isn't an altermagnet, since a translation takes one spin's atoms to the other's, which makes the two spins' bands the same at every k-point. Of the orders that were searched, the best altermagnet lies 49 meV per Os higher. That compares the best order of each sort on the structure and k-points of the search's rougher runs, and so leaves out what each gains by relaxing.", "The remaining notes are on the crystal's structure and ground state.", "In its magnetic order, a distortion shifts atoms by up to 0.03 Å, which is averaged out in the structure that is given.", "The ground state's band edges weren't searched for again with spin–orbit coupling, so its gap with that may be too wide."]}}